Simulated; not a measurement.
{"series": "Pairs of Si on a site of Al with a defect on a site of Al in θ-Al2O3, at the charge +1", "what_changes": "the partner", "about": "These values are gathered from the members' own records, and the series may have further members that aren't given here. A pair of members is compared in the methods that have both. The methods disagree on it if two put it in opposite orders, each by more than any stated margin, and it's otherwise too close to tell if one is within that margin. Signs are counted likewise. A percentage is null where the mean size is within the margin. Agreement between methods doesn't show that they're right.", "quantities": [{"quantity": "the relaxation volume with the Fermi level tied to the conduction band's edge, in Å³", "methods_and_checks": ["Plane-wave PAW DFT, from supercells' stresses, with each method on its own lattice. Against measurements, and as a share of their mean size, HSE06 missed the volumes of 12 dopants in Si, Ge, GaAs and diamond by 20% on average, the pressure shifts of 16 levels in Si, Ge, GaAs and InP by 19%, and the traceless dipoles of 6 defects in Si and diamond by 26%, with every clear sign right. Most of those levels' shifts are largely the band's own. No other host was checked, and so no oxide or nitride."], "members": [{"member": "Ga on a site of Al", "HSE06": 8.0, "DD-r²SCAN": 7.7, "r²SCAN": 7.7}, {"member": "Mg on a site of Al", "HSE06": 11.5, "DD-r²SCAN": 11.5, "HSEsol": 11.0}], "agreement": {"margin": 0.7, "all methods": {"on_each_member's_sign": {"agree": 2, "disagree": 0}, "on_each_pair's_order": {"agree": 1, "disagree": 0}}, "DD-r²SCAN against HSE06": {"on_each_member's_sign": {"agree": 2, "disagree": 0}, "on_each_pair's_order": {"agree": 1, "disagree": 0}, "mean_difference": -0.15, "mean_absolute_difference_as_percent_of_the_mean_size": 1.5, "mean_absolute_difference_in_changes_between_members_as_percent_of_their_mean_size": 8.6}}}]}